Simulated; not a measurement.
{"formula": "Hf5Sn3Ge", "space_group": "P6_3/mcm", "property": "Bader charges", "method": {"name": "r²SCAN, with Bader's analysis of the density", "program": "our DFT code", "known_error": "In our tests on over 100 crystals, our DFT code's and VASP's mean charges of an element differed by 0.01 e in the median, and by about 0.3 e at most, in perchlorates, where our DFT code's match a calculation with all the electrons."}, "notes": ["Sites are numbered by element in the order of the structure's list, and are given only where an element's atoms differ by 0.05 e or more.", "A Bader charge is not an oxidation state: in a salt it's usually smaller, and in an alloy it also counts how the atoms share the space.", "Our own script averages the atoms' charges, and gives any maximum of the density on a bond between two like atoms of a non-metal or metalloid to those atoms.", "Electrons between the atoms, as in an electride, count as an atom's unless the density has a maximum there.", "The values leave out spin–orbit coupling."], "values": {"mean_charges_e": {"Hf": 1.18, "Sn": -1.49, "Ge": -1.42}, "charges_of_unlike_sites_e": {"Hf1": 0.95, "Hf2": 1.33}, "mean_basin_volumes_Å3": {"Hf": 16.4, "Sn": 27.6, "Ge": 21.2}}, "structure": {"cell": {"a": 8.602, "c": 5.813}, "sites": [["Hf", "4d", "1/3", "2/3", 0], ["Hf", "6g", 0.264, 0, 0.25], ["Sn", "6g", 0.6063, 0, 0.25], ["Ge", "2b", 0, 0, 0]], "relaxed_in": "r²SCAN", "starting_structure": "a guess, made by putting other elements into another crystal's structure, and relaxing or resizing it with learned potentials"}, "ground_state": {"method": "r²SCAN", "program": "our DFT code", "energy_above_hull_meV_per_atom": 0, "magnetic_order": "none"}, "run_times": {"this_property": ["Our DFT code, r²SCAN single point with Bader charges (18 atoms, 324 k-points): 43 s on 16 vCPUs (Intel Xeon)."]}}